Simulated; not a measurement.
{"material": "I-42m Zr₃GeO₈(001) on Pca2₁ HfO₂(100)", "family": "junctions of semiconductors and insulators", "design": {"substrate": "HfO2 Pca2_1", "film": "Zr3GeO8", "fit": 1}, "method": "One abrupt interface between two stoichiometric slabs in vacuum, at 0 K, with the film strained to the substrate. Indices are on the axes of each space group's standard setting. Each crystal was relaxed beforehand in r²SCAN+rVV10 in VASP. The learned potential PET-MAD ranked its faces and endings, and with D3 chose the arrangement, and but for magnetic metals and some other magnets set the film's thinning and inner displacements and each slab's far face, which DFT holds as they are. r²SCAN+rVV10 in our DFT code (PAW, 480 eV, dipole correction) relaxed up to 6 Å on each side of the interface, and the same atoms of each slab alone, for up to three pairs of endings. The values are those of the pair with the highest work of separation less the cost of its two cuts, which is the potential's less what the bare slabs gain in DFT. Band edges are those of the unstrained bulk crystals in HSE06, plus any spin–orbit shift from r²SCAN in VASP, lined up by the atoms' potentials in each slab's middle, and followed to the interface along any field there.", "check_against_measurements": {"summary": "The valence offsets were compared with published measurements on 103 pairs, whatever face was measured, and the conduction offsets on 40, many of them derived from measured gaps. They were 0.91 and 0.93 eV off (root mean square). Half of the valence offsets were within 0.38 eV, but 19 missed by over 1 eV, and the worst by 3.9 eV. Sorted afterwards, those with a face that is said to be made neutral by a partly filled plane, or with a warning of a field, did no better than predicting no change, and those with a gap of over 6 eV were about 1.2 eV off. The work and the dipole are unchecked. About a fifth of the library was added after this comparison: most of its magnets, ordered alloys and semimetals, every crystal of over 24 atoms, and those with Pr, Nd or a noble gas.", "properties": {"valence offset": {"bar": "missed, with a mean error in a change of 0.92 eV, against a bar of 0.35 and 1.76 for predicting no change", "least_change_taken_as_resolved": "0.95 eV"}, "conduction offset": {"bar": "missed, with a mean error in a change of 0.70 eV, against a bar of 0.35 and 1.42 for predicting no change", "least_change_taken_as_resolved": "0.95 eV"}}}, "known_limit": "Our DFT code often warns that a k-mesh, which is shifted off Γ, lacks the crystal's symmetry. For 107 bulk crystals with that warning, the HSE06 gaps were within 0.1 eV of VASP's. Its effect on the slabs is untested.", "warnings": ["Nothing tests how far the two crystals would react in time, or whether this interface could be grown. Other faces, endings or oxygen contents can give very different values."], "caution": "Some of these results are doubtful; see the notes after them.", "substrate": {"formula": "HfO2", "space_group": "Pca2_1", "lattice_lengths_A": [5.223, 5.015, 5.037], "face": "(100)", "cells_in_the_ending": 1, "outer_planes_before_relaxing": "O, O at 0.5 Å, Hf at 1.1 Å, Hf at 1.4 Å (the cut goes through a plane of O₂, and leaves it partly filled, with O)", "on_the_relaxed_bare_face": "each element's outermost atom lies at a depth of 0.0 Å for O and 0.9 Å for Hf", "hse06_gap_eV": 6.04, "r2scan_rvv10_gap_without_spin_orbit_coupling_eV": 4.95, "spin_orbit_coupling_included": true, "bare_ionisation_energy_eV": 8.79, "bare_electron_affinity_eV": 2.75}, "film": {"formula": "Zr3GeO8", "space_group": "I-42m", "lattice_lengths_A": [5.009, 5.009, 10.454], "face": "(001)", "cells_in_the_ending": 1, "outer_planes_before_relaxing": "O₂, Zr₂ at 1.0 Å, O₂ at 1.9 Å, O₂ at 2.6 Å", "on_the_relaxed_bare_face": "each element's outermost atom lies at a depth of 0.0 Å for O, 0.9 Å for Zr and 3.6 Å for Ge", "note": "The lattice lengths are the unstrained crystal's, and the bare levels the strained film's.", "hse06_gap_eV": 5.72, "r2scan_rvv10_gap_without_spin_orbit_coupling_eV": 4.58, "spin_orbit_coupling_included": true, "bare_ionisation_energy_eV": 8.81, "bare_electron_affinity_eV": 3.1}, "fit": "1 cell of Zr₃GeO₈(001) on 1 of HfO₂(100), with [100] along [010], in 25.3 Å² and 90 atoms; the film is strained by +0.6% and +0.1% in the plane and −0.1% along its normal", "values": {"valence_offset_eV": -0.21, "conduction_offset_eV": -0.54, "work_of_separation_J_per_m2": 3.42, "shortest_distance_across_A": 2.14, "interface_dipole_eV": -0.2, "alignment": "staggered (type II), with the lower conduction edge in Zr₃GeO₈ and the higher valence edge in HfO₂"}, "standard_errors": {"work_of_separation_J_per_m2": 0.03, "valence_offset_eV": 0.02, "conduction_offset_eV": 0.02, "interface_dipole_eV": 0.06, "shortest_distance_across_A": 0.01}, "definitions": {"valence_offset_eV": "The film's valence edge less the substrate's.", "conduction_offset_eV": "The film's conduction edge less the substrate's.", "work_of_separation_J_per_m2": "The energy to part the interface into two relaxed slabs, with the film still strained.", "shortest_distance_across_A": "The shortest distance between an atom of the substrate and one of the film.", "interface_dipole_eV": "How far joining raises the film's levels against the substrate's, from where a common vacuum level puts them.", "standard_errors": "Rough allowances for tied endings, a field in a slab, charge in r²SCAN's bands or a semimetal's gap on the k-mesh. They aren't statistical, and leave out the method's own error."}, "search": ["the learned potential PET-MAD, with D3's dispersion, relaxed 32 placings of 2 pairs of endings, and has a work of separation of 3.35 J/m² for this one", "HfO₂ ends, before relaxing and in one cell of its face, in O, O at 0.5 Å, Hf at 1.1 Å, Hf at 1.4 Å (the cut goes through a plane of O₂, and leaves it partly filled, with O)", "Zr₃GeO₈ ends, before relaxing and in one cell of its face, in O₂, Zr₂ at 1.0 Å, O₂ at 1.9 Å, O₂ at 2.6 Å"], "other_endings": ["in the same DFT with Zr₃GeO₈ ending in O₂, ZrGe at 0.9 Å, O₂ at 1.9 Å, O₂ at 2.6 Å, which ranks 0.05 J/m² behind: valence offset −0.18 eV, conduction offset −0.50 eV, dipole −0.32 eV and work of separation 3.37 J/m², with a bare ionisation energy of 8.65 eV for Zr₃GeO₈ and Zr–O nearest across (its joined cell's furthest atom, of O, moved 0.41 Å)", "another pair of endings ties with the first, in this ranking or in the potential's alone, so its values could have come first"], "bonding": "shortest distance across 2.14 Å (O–Hf, the film's atom first); contacts within 1.17 times their covalent radii and 0.7 Å of both atoms' shortest: O–Hf 11.9 per nm² at 2.14–2.31 Å, Zr–O 11.9 per nm² at 2.19–2.36 Å", "structure": {"cell_A": [[5.015, 0.0, 0.0], [0.0, 5.037, 0.0], [0.0, 0.0, 51.84]], "symbols": "O O Hf Hf O O O O Hf Hf O O O O Hf Hf O O O O Hf Hf O O O O Hf Hf O O O O Hf Hf O O O O Hf Hf O O O O Zr Ge O O O O Zr Zr O O O O Zr Ge O O O O Zr Zr O O O O Zr Ge O O O O Zr Zr O O O O Zr Ge O O O O Zr Zr O O", "substrate_atoms": 42, "positions_from_the_learned_potential_A": [[0.01, 3.82, 6.62], [2.46, 1.13, 6.8], [1.2, 2.53, 7.55], [3.79, 4.99, 7.73], [2.72, 3.43, 8.42], [0.08, 1.29, 8.67], [0.11, 3.79, 9.2], [2.74, 0.84, 9.54], [3.82, 2.52, 10.14], [1.18, 5.01, 10.46], [2.18, 3.27, 11.04], [4.83, 1.26, 11.46], [4.82, 3.77, 11.76], [2.15, 0.69, 12.25], [1.17, 2.52, 12.77], [3.85, 0.0, 13.11], [2.87, 3.21, 13.63], [0.2, 1.26, 14.17], [0.2, 3.78, 14.33], [2.87, 0.69, 14.86], [3.85, 2.52, 15.38], [1.17, 0.0, 15.72], [2.15, 3.21, 16.24], [4.81, 1.26, 16.78], [4.81, 3.78, 16.94], [2.15, 0.69, 17.47], [1.17, 2.52, 17.99], [3.85, 0.0, 18.33], [2.87, 3.21, 18.85], [0.2, 1.26, 19.37], [0.2, 3.78, 19.57], [2.85, 0.72, 20.07], [3.85, 2.51, 20.62], [1.18, 5.04, 20.96], [2.19, 3.26, 21.51], [4.83, 1.25, 21.97], [4.84, 3.77, 22.23], [2.19, 0.76, 22.68], [1.16, 2.51, 23.26], [3.84, 5.03, 23.57], [2.76, 3.33, 24.2], [0.16, 1.24, 24.55], [2.36, 3.64, 45.22], [0.04, 1.3, 45.22], [3.71, 4.99, 44.29], [1.2, 2.47, 44.52], [0.11, 3.55, 43.56], [2.28, 1.39, 43.56], [4.67, 0.92, 42.63], [2.74, 4.02, 42.63], [1.2, 4.99, 41.73], [3.71, 2.47, 41.75], [0.22, 3.45, 40.81], [2.17, 1.51, 40.82], [4.78, 1.01, 40.06], [2.62, 3.94, 40.06], [1.2, 2.48, 39.12], [3.7, 4.99, 39.12], [2.65, 1.04, 38.18], [4.76, 3.91, 38.18], [2.18, 3.46, 37.45], [0.22, 1.49, 37.45], [3.7, 2.47, 36.5], [1.2, 4.99, 36.51], [2.72, 0.94, 35.55], [4.69, 4.01, 35.56], [2.28, 3.53, 34.83], [0.11, 1.42, 34.83], [3.7, 4.99, 33.89], [1.2, 2.47, 33.89], [0.14, 3.55, 32.95], [2.25, 1.39, 32.95], [4.68, 0.94, 32.23], [2.72, 4.01, 32.23], [1.2, 4.99, 31.28], [3.7, 2.47, 31.28], [0.22, 3.46, 30.31], [2.18, 1.49, 30.35], [4.78, 1.02, 29.62], [2.66, 3.89, 29.59], [1.22, 2.47, 28.68], [3.72, 4.99, 28.68], [2.55, 0.97, 27.81], [4.77, 3.98, 27.65], [2.2, 3.4, 26.94], [0.17, 1.52, 27.09], [3.77, 2.52, 25.98], [1.2, 0.03, 26.17], [2.83, 0.8, 25.27], [0.13, 3.77, 24.92]], "relaxed_positions_A": [[0.01, 3.82, 6.62], [2.46, 1.13, 6.8], [1.2, 2.53, 7.55], [3.79, 4.99, 7.73], [2.72, 3.43, 8.42], [0.08, 1.29, 8.67], [0.11, 3.79, 9.2], [2.74, 0.84, 9.54], [3.82, 2.52, 10.14], [1.18, 5.01, 10.46], [2.18, 3.27, 11.04], [4.83, 1.26, 11.46], [4.82, 3.77, 11.76], [2.15, 0.69, 12.25], [1.17, 2.52, 12.77], [3.85, 0.0, 13.11], [2.87, 3.21, 13.63], [0.2, 1.26, 14.17], [0.2, 3.78, 14.33], [2.87, 0.69, 14.86], [3.85, 2.52, 15.38], [1.17, 0.0, 15.72], [2.15, 3.21, 16.24], [4.81, 1.26, 16.78], [4.81, 3.78, 16.94], [2.15, 0.69, 17.47], [1.17, 2.52, 17.99], [3.85, 0.0, 18.33], [2.87, 3.21, 18.85], [0.2, 1.26, 19.38], [0.2, 3.78, 19.57], [2.86, 0.71, 20.08], [3.85, 2.52, 20.62], [1.17, 5.04, 20.95], [2.17, 3.24, 21.5], [4.82, 1.26, 21.97], [4.83, 3.77, 22.22], [2.17, 0.75, 22.69], [1.16, 2.52, 23.26], [3.84, 5.04, 23.56], [2.77, 3.31, 24.19], [0.17, 1.25, 24.55], [2.37, 3.63, 45.22], [0.05, 1.29, 45.22], [3.72, 4.98, 44.28], [1.21, 2.46, 44.52], [0.12, 3.54, 43.56], [2.3, 1.38, 43.56], [4.69, 0.91, 42.62], [2.75, 4.01, 42.62], [1.21, 4.98, 41.72], [3.72, 2.46, 41.75], [0.23, 3.43, 40.81], [2.19, 1.49, 40.81], [4.79, 1.0, 40.05], [2.63, 3.92, 40.05], [1.21, 2.46, 39.11], [3.72, 4.98, 39.11], [2.66, 1.02, 38.17], [4.77, 3.9, 38.17], [2.19, 3.45, 37.45], [0.23, 1.47, 37.45], [3.72, 2.46, 36.49], [1.21, 4.98, 36.5], [2.73, 0.93, 35.55], [4.7, 4.0, 35.55], [2.29, 3.52, 34.82], [0.12, 1.41, 34.82], [3.72, 4.98, 33.88], [1.21, 2.46, 33.89], [0.15, 3.54, 32.95], [2.26, 1.38, 32.95], [4.7, 0.93, 32.22], [2.73, 3.99, 32.22], [1.21, 4.98, 31.27], [3.72, 2.46, 31.28], [0.22, 3.46, 30.3], [2.18, 1.48, 30.35], [4.78, 1.01, 29.62], [2.67, 3.88, 29.59], [1.22, 2.46, 28.66], [3.72, 4.98, 28.67], [2.55, 0.95, 27.82], [4.77, 3.97, 27.64], [2.2, 3.39, 26.93], [0.16, 1.51, 27.09], [3.79, 2.52, 25.96], [1.21, 0.03, 26.17], [2.84, 0.8, 25.28], [0.14, 3.77, 24.91]], "largest_force_eV_per_A": 0.011}, "notes_on_the_results": {"warnings": ["HfO₂'s bare levels, and so the dipole, are those of its partly filled plane, and may be far from a real surface's. So may the line-up, where the crystals hardly bond."]}, "run_times": ["structure search with the learned potential PET-MAD and D3 (90 atoms): 295 s on 16 vCPUs (AMD EPYC).", "r²SCAN+rVV10 potentials and edges of a bulk crystal in our DFT code, 2 runs (12 atoms): 9 to 10 s each on 16 vCPUs (Intel Xeon).", "HSE06 band edges of a bulk crystal in our DFT code, 2 runs (12 atoms): 11 to 13 s each on 16 vCPUs (AMD EPYC).", "r²SCAN+rVV10 relaxation of a slab in our DFT code, 5 runs (42 to 90 atoms): 38 to 647 s each on 16 vCPUs (AMD EPYC, Intel Xeon).", "r²SCAN+rVV10 single point of a slab in our DFT code, 5 runs (42 to 90 atoms): 15 to 200 s each on 16 vCPUs (AMD EPYC)."]}